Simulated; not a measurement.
{"material": "P4₂/nmc HfO₂(101) on 6H SiC(0001)B", "family": "junctions of semiconductors and insulators", "design": {"substrate": "SiC 6H", "film": "HfO2 P4_2/nmc", "fit": 1}, "method": "One abrupt interface between two stoichiometric slabs in vacuum, at 0 K, with the film strained to the substrate. Indices are on the axes of each space group's standard setting. Each crystal was relaxed beforehand in r²SCAN+rVV10 in VASP. The learned potential PET-MAD ranked its faces and endings, and with D3 chose the arrangement, and but for magnetic metals and some other magnets set the film's thinning and inner displacements and each slab's far face, which DFT holds as they are. r²SCAN+rVV10 in our DFT code (PAW, 480 eV, dipole correction) relaxed up to 6 Å on each side of the interface, and the same atoms of each slab alone, for up to three pairs of endings. The values are those of the pair with the highest work of separation less the cost of its two cuts, which is the potential's less what the bare slabs gain in DFT. Band edges are those of the unstrained bulk crystals in HSE06, plus any spin–orbit shift from r²SCAN in VASP, lined up by the atoms' potentials in each slab's middle, and followed to the interface along any field there.", "check_against_measurements": {"summary": "The valence offsets were compared with published measurements on 103 pairs, whatever face was measured, and the conduction offsets on 40, many of them derived from measured gaps. They were 0.91 and 0.93 eV off (root mean square). Half of the valence offsets were within 0.38 eV, but 19 missed by over 1 eV, and the worst by 3.9 eV. Sorted afterwards, those with a face that is said to be made neutral by a partly filled plane, or with a warning of a field, did no better than predicting no change, and those with a gap of over 6 eV were about 1.2 eV off. The work and the dipole are unchecked. About a fifth of the library was added after this comparison: most of its magnets, ordered alloys and semimetals, every crystal of over 24 atoms, and those with Pr, Nd or a noble gas.", "properties": {"valence offset": {"bar": "missed, with a mean error in a change of 0.92 eV, against a bar of 0.35 and 1.76 for predicting no change", "least_change_taken_as_resolved": "0.95 eV"}, "conduction offset": {"bar": "missed, with a mean error in a change of 0.70 eV, against a bar of 0.35 and 1.42 for predicting no change", "least_change_taken_as_resolved": "0.95 eV"}}}, "warnings": ["Nothing tests how far the two crystals would react in time, or whether this interface could be grown. Other faces, endings or oxygen contents can give very different values."], "caution": "Some of these results are doubtful; see the notes after them.", "substrate": {"formula": "SiC", "space_group": "P6_3mc (6H)", "lattice_lengths_A": [3.074, 3.074, 15.086], "face": "(0001)B", "cells_in_the_ending": 4, "outer_planes_before_relaxing": "C₃, Si₄ at 0.6 Å, C₄ at 2.5 Å", "on_the_relaxed_bare_face": "each element's outermost atom lies at a depth of 0.0 Å for C and 0.5 Å for Si", "hse06_gap_eV": 2.91, "r2scan_rvv10_gap_without_spin_orbit_coupling_eV": 2.36, "spin_orbit_coupling_included": false, "bare_ionisation_energy_eV": 7.4, "bare_electron_affinity_eV": 4.48}, "film": {"formula": "HfO2", "space_group": "P4_2/nmc", "lattice_lengths_A": [3.564, 3.564, 5.152], "face": "(101)", "cells_in_the_ending": 1, "outer_planes_before_relaxing": "O₂, Hf₂ at 0.9 Å, O₂ at 1.6 Å, O₂ at 3.1 Å", "on_the_relaxed_bare_face": "each element's outermost atom lies at a depth of 0.0 Å for O and 0.9 Å for Hf", "note": "The lattice lengths are the unstrained crystal's, and the bare levels the strained film's.", "hse06_gap_eV": 6.3, "r2scan_rvv10_gap_without_spin_orbit_coupling_eV": 5.16, "spin_orbit_coupling_included": true, "bare_ionisation_energy_eV": 8.41, "bare_electron_affinity_eV": 2.1}, "fit": "3 cells of HfO₂(101) on 8 of SiC(0001)B, with [10-1] along [11-20], in 65.5 Å² and 270 atoms; the film is strained by −0.4% and −1.9% in the plane and +2.1% along its normal", "values": {"valence_offset_eV": -1.99, "conduction_offset_eV": 1.4, "work_of_separation_J_per_m2": 2.28, "shortest_distance_across_A": 1.48, "interface_dipole_eV": -0.98, "alignment": "straddling (type I), with the lower conduction edge in SiC and the higher valence edge in SiC"}, "standard_errors": {"valence_offset_eV": 0.07, "conduction_offset_eV": 0.07, "interface_dipole_eV": 0.07}, "definitions": {"valence_offset_eV": "The film's valence edge less the substrate's.", "conduction_offset_eV": "The film's conduction edge less the substrate's.", "work_of_separation_J_per_m2": "The energy to part the interface into two relaxed slabs, with the film still strained.", "shortest_distance_across_A": "The shortest distance between an atom of the substrate and one of the film.", "interface_dipole_eV": "How far joining raises the film's levels against the substrate's, from where a common vacuum level puts them.", "standard_errors": "Rough allowances for tied endings, a field in a slab, charge in r²SCAN's bands or a semimetal's gap on the k-mesh. They aren't statistical, and leave out the method's own error."}, "search": ["the learned potential PET-MAD, with D3's dispersion, relaxed 30 placings of 3 pairs of endings, and has a work of separation of 2.10 J/m² for this one", "SiC(0001)B is made neutral by a partly filled outer plane, and ends, before relaxing and in 4 cells of its face, in C₃, Si₄ at 0.6 Å, C₄ at 2.5 Å", "HfO₂ ends, before relaxing and in one cell of its face, in O₂, Hf₂ at 0.9 Å, O₂ at 1.6 Å, O₂ at 3.1 Å"], "other_endings": ["in the same DFT with SiC ending in Si, C₄ at 1.9 Å, Si₄ at 2.5 Å, which ranks 0.78 J/m² behind: valence offset −3.81 eV, conduction offset −0.42 eV, dipole −1.26 eV and work of separation 1.29 J/m², with a bare ionisation energy of 5.86 eV for SiC and O–Si nearest across (its joined cell's furthest atom, of Si, moved 2.10 Å; less sure, for states deep in a bare slab's gap, a rearranged joined cell and a rearranged bare slab)", "in the same DFT with SiC ending in Si, C₄ at 1.9 Å, Si₄ at 2.5 Å, which ranks 1.14 J/m² behind: valence offset −3.21 eV, conduction offset +0.18 eV, dipole −0.66 eV and work of separation 1.07 J/m², with a bare ionisation energy of 5.86 eV for SiC and O–Si nearest across (its joined cell's furthest atom, of Si, moved 1.99 Å; less sure, for a field in a slab, next to no gap in the joined cell, states deep in a bare slab's gap, a rearranged joined cell and a rearranged bare slab)"], "bonding": "shortest distance across 1.48 Å (O–C, the film's atom first); contacts within 1.17 times their covalent radii and 0.7 Å of both atoms' shortest: O–C 1.5 per nm² at 1.48 Å, O–Si 4.6 per nm² at 1.84–1.88 Å, Hf–C 7.6 per nm² at 2.37–2.75 Å, Hf–Si 1.5 per nm² at 3.31 Å", "structure": {"cell_A": [[6.149, 0.0, 0.0], [0.0, 10.65, 0.0], [0.0, 0.0, 56.0]], "symbols": "C Si Si Si Si C C C C Si Si Si Si C C C C Si Si Si Si C C C C Si Si Si Si C C C C Si Si Si Si C C C C Si Si Si Si C C C C Si Si Si Si C C C C Si Si Si Si C C C C Si Si Si Si C C C C Si Si Si Si C C C C Si Si Si Si C C C C Si Si Si Si C C C C Si Si Si Si C C C C Si Si Si Si C C C C Si Si Si Si C C C C Si Si Si Si C C C C Si Si Si Si C C C C Si Si Si Si C C C O O Hf Hf O O O O Hf Hf O O O O Hf Hf O O O O Hf Hf O O O O Hf Hf O O O O Hf Hf O O O O Hf Hf O O O O Hf Hf O O O O Hf Hf O O O O Hf Hf O O O O Hf Hf O O O O Hf Hf O O O O Hf Hf O O O O Hf Hf O O O O Hf Hf O O O O Hf Hf O O O O Hf Hf O O O O Hf Hf O O O O Hf Hf O O O O Hf Hf O O O O Hf Hf O O", "substrate_atoms": 144, "positions_from_the_learned_potential_A": [[4.61, 4.44, 6.56], [4.61, 0.89, 7.2], [3.13, 3.59, 7.45], [1.54, 0.82, 7.45], [6.09, 3.59, 7.45], [1.54, 4.45, 7.91], [3.09, 1.77, 7.9], [4.61, 4.44, 8.26], [6.13, 1.77, 7.91], [1.54, 4.44, 9.88], [3.08, 1.77, 9.88], [4.61, 4.44, 10.05], [6.14, 1.77, 9.88], [6.13, 0.01, 10.53], [4.61, 2.64, 10.53], [3.09, 0.01, 10.53], [1.54, 2.66, 10.48], [0.0, 0.0, 12.42], [4.61, 2.66, 12.42], [3.07, -0.0, 12.42], [1.54, 2.66, 12.42], [1.54, 4.44, 13.05], [3.07, 1.77, 13.05], [4.61, 4.44, 13.05], [-0.0, 1.77, 13.05], [1.54, 4.44, 14.94], [3.07, 1.77, 14.94], [4.61, 4.44, 14.94], [-0.0, 1.77, 14.94], [4.61, 0.89, 15.56], [3.07, 3.55, 15.56], [1.54, 0.89, 15.56], [-0.0, 3.55, 15.56], [4.61, 0.89, 17.45], [3.07, 3.55, 17.45], [1.54, 0.89, 17.45], [-0.0, 3.55, 17.45], [0.0, 0.0, 18.07], [4.61, 2.66, 18.07], [3.07, -0.0, 18.07], [1.54, 2.66, 18.07], [0.0, 0.0, 19.97], [4.61, 2.66, 19.97], [3.07, -0.0, 19.97], [1.54, 2.66, 19.97], [4.61, 0.89, 20.6], [3.07, 3.55, 20.6], [1.54, 0.89, 20.6], [-0.0, 3.55, 20.6], [4.61, 0.89, 22.48], [3.07, 3.55, 22.48], [1.54, 0.89, 22.48], [-0.0, 3.55, 22.48], [1.54, 4.44, 23.1], [3.07, 1.77, 23.1], [4.6, 4.44, 23.11], [6.15, 1.77, 23.12], [1.52, 4.43, 24.98], [3.08, 1.79, 24.98], [4.58, 4.42, 25.0], [6.14, 1.8, 25.01], [0.01, 0.01, 25.65], [4.6, 2.65, 25.64], [3.09, 10.65, 25.57], [1.55, 2.66, 25.61], [6.12, 0.12, 27.55], [4.56, 2.68, 27.6], [3.09, 0.08, 27.42], [1.55, 2.6, 27.51], [3.05, 1.73, 28.22], [4.46, 4.44, 28.1], [0.01, 1.91, 28.19], [1.54, 9.76, 6.56], [1.54, 6.21, 7.2], [0.06, 8.91, 7.45], [4.61, 6.14, 7.45], [3.02, 8.91, 7.45], [4.61, 9.78, 7.91], [0.01, 7.09, 7.9], [1.54, 9.76, 8.26], [3.06, 7.09, 7.91], [4.61, 9.77, 9.88], [0.0, 7.09, 9.88], [1.54, 9.76, 10.05], [3.07, 7.1, 9.88], [3.06, 5.34, 10.53], [1.54, 7.97, 10.53], [0.02, 5.33, 10.53], [4.61, 7.99, 10.48], [3.07, 5.32, 12.42], [1.54, 7.99, 12.42], [-0.0, 5.32, 12.42], [4.61, 7.99, 12.42], [4.61, 9.76, 13.05], [-0.0, 7.1, 13.05], [1.54, 9.76, 13.05], [3.07, 7.1, 13.05], [4.61, 9.76, 14.94], [-0.0, 7.1, 14.94], [1.54, 9.76, 14.94], [3.07, 7.1, 14.94], [1.54, 6.21, 15.56], [-0.0, 8.87, 15.56], [4.61, 6.21, 15.56], [3.07, 8.87, 15.56], [1.54, 6.21, 17.45], [-0.0, 8.87, 17.45], [4.61, 6.21, 17.45], [3.07, 8.87, 17.45], [3.07, 5.32, 18.07], [1.54, 7.99, 18.07], [-0.0, 5.32, 18.07], [4.61, 7.99, 18.07], [3.07, 5.32, 19.97], [1.54, 7.99, 19.97], [-0.0, 5.32, 19.97], [4.61, 7.99, 19.97], [1.54, 6.21, 20.6], [-0.0, 8.87, 20.6], [4.61, 6.21, 20.6], [3.07, 8.87, 20.6], [1.54, 6.21, 22.48], [-0.0, 8.87, 22.48], [4.61, 6.21, 22.48], [3.07, 8.87, 22.48], [4.62, 9.76, 23.11], [0.0, 7.1, 23.1], [1.53, 9.76, 23.1], [3.08, 7.1, 23.1], [4.64, 9.76, 24.99], [0.01, 7.08, 24.98], [1.54, 9.76, 24.98], [3.07, 7.11, 24.98], [3.04, 5.35, 25.6], [1.54, 7.99, 25.59], [6.12, 5.29, 25.6], [4.63, 7.99, 25.6], [3.07, 5.4, 27.5], [1.54, 7.93, 27.47], [6.03, 5.28, 27.49], [4.69, 7.84, 27.48], [0.08, 6.98, 28.09], [1.57, 9.74, 28.09], [3.11, 7.19, 28.13], [1.71, 0.66, 49.44], [4.53, 9.54, 49.26], [0.56, 9.55, 48.52], [3.59, 0.66, 48.57], [5.85, 0.67, 47.9], [2.43, 9.53, 47.68], [3.76, 0.66, 46.5], [0.32, 9.54, 46.26], [2.54, 9.54, 45.63], [5.62, 0.67, 45.61], [1.69, 0.67, 45.0], [4.39, 9.54, 44.73], [5.76, 0.66, 43.52], [2.28, 9.54, 43.23], [4.5, 9.54, 42.67], [1.46, 0.67, 42.58], [3.68, 0.66, 42.03], [0.2, 9.54, 41.73], [1.61, 0.66, 40.53], [4.27, 9.54, 40.24], [0.34, 9.54, 39.67], [3.45, 0.67, 39.59], [5.67, 0.66, 39.04], [2.19, 9.54, 38.74], [3.6, 0.66, 37.53], [0.11, 9.54, 37.25], [2.33, 9.54, 36.68], [5.44, 0.67, 36.6], [1.51, 0.66, 36.04], [4.18, 9.54, 35.75], [5.51, 0.72, 34.55], [2.01, 9.61, 34.17], [4.16, 9.6, 33.65], [1.18, 0.72, 33.58], [3.46, 0.79, 32.91], [6.02, 9.7, 32.76], [1.31, 0.78, 31.4], [3.51, 9.46, 31.48], [0.19, 9.6, 30.83], [3.25, 0.63, 30.67], [5.22, 0.43, 30.18], [1.9, 9.66, 29.53], [1.71, 4.21, 49.44], [4.53, 2.44, 49.26], [0.56, 2.45, 48.52], [3.59, 4.21, 48.57], [5.85, 4.22, 47.9], [2.43, 2.43, 47.68], [3.76, 4.21, 46.5], [0.32, 2.44, 46.26], [2.54, 2.44, 45.63], [5.62, 4.22, 45.61], [1.69, 4.22, 45.0], [4.39, 2.44, 44.73], [5.76, 4.21, 43.52], [2.28, 2.44, 43.23], [4.5, 2.44, 42.67], [1.46, 4.22, 42.58], [3.68, 4.21, 42.03], [0.2, 2.44, 41.73], [1.61, 4.21, 40.53], [4.27, 2.44, 40.24], [0.34, 2.44, 39.67], [3.45, 4.22, 39.59], [5.67, 4.21, 39.04], [2.19, 2.44, 38.74], [3.6, 4.21, 37.53], [0.11, 2.44, 37.25], [2.33, 2.44, 36.68], [5.44, 4.22, 36.6], [1.51, 4.21, 36.04], [4.18, 2.44, 35.75], [5.59, 4.22, 34.49], [2.08, 2.47, 34.21], [4.28, 2.49, 33.75], [1.26, 4.15, 33.38], [3.56, 4.25, 32.87], [6.04, 2.41, 32.74], [1.67, 3.52, 31.38], [4.08, 2.46, 30.93], [6.15, 2.41, 30.64], [3.44, 4.4, 30.71], [5.61, 4.37, 30.48], [1.5, 4.42, 27.86], [1.71, 7.76, 49.44], [4.53, 5.99, 49.26], [0.56, 6.0, 48.52], [3.59, 7.76, 48.57], [5.85, 7.77, 47.9], [2.43, 5.98, 47.68], [3.76, 7.76, 46.5], [0.32, 5.99, 46.26], [2.54, 5.99, 45.63], [5.62, 7.77, 45.61], [1.69, 7.77, 45.0], [4.39, 5.99, 44.73], [5.76, 7.76, 43.52], [2.28, 5.99, 43.23], [4.5, 5.99, 42.67], [1.46, 7.77, 42.58], [3.68, 7.76, 42.03], [0.2, 5.99, 41.73], [1.61, 7.76, 40.53], [4.27, 5.99, 40.24], [0.34, 5.99, 39.67], [3.45, 7.77, 39.59], [5.67, 7.76, 39.04], [2.19, 5.99, 38.74], [3.6, 7.76, 37.53], [0.11, 5.99, 37.25], [2.33, 5.99, 36.68], [5.44, 7.77, 36.6], [1.51, 7.76, 36.04], [4.18, 5.99, 35.75], [5.63, 7.69, 34.52], [2.12, 5.85, 34.22], [4.4, 6.01, 33.71], [1.34, 7.64, 33.65], [3.43, 7.75, 33.36], [0.16, 5.94, 32.67], [1.34, 7.89, 31.51], [4.16, 6.22, 31.37], [0.08, 6.31, 30.58], [3.15, 7.69, 30.42], [5.2, 8.11, 30.18], [2.02, 5.84, 30.19]], "relaxed_positions_A": [[4.61, 4.44, 6.56], [4.61, 0.89, 7.2], [3.13, 3.59, 7.45], [1.54, 0.82, 7.45], [6.09, 3.59, 7.45], [1.54, 4.45, 7.91], [3.09, 1.77, 7.9], [4.61, 4.44, 8.26], [6.13, 1.77, 7.91], [1.54, 4.44, 9.88], [3.08, 1.77, 9.88], [4.61, 4.44, 10.05], [6.14, 1.77, 9.88], [6.13, 0.01, 10.53], [4.61, 2.64, 10.53], [3.09, 0.01, 10.53], [1.54, 2.66, 10.48], [0.0, 0.0, 12.42], [4.61, 2.66, 12.42], [3.07, 0.0, 12.42], [1.54, 2.66, 12.42], [1.54, 4.44, 13.05], [3.07, 1.77, 13.05], [4.61, 4.44, 13.05], [0.0, 1.77, 13.05], [1.54, 4.44, 14.94], [3.07, 1.77, 14.94], [4.61, 4.44, 14.94], [0.0, 1.77, 14.94], [4.61, 0.89, 15.56], [3.07, 3.55, 15.56], [1.54, 0.89, 15.56], [0.0, 3.55, 15.56], [4.61, 0.89, 17.45], [3.07, 3.55, 17.45], [1.54, 0.89, 17.45], [0.0, 3.55, 17.45], [0.0, 0.0, 18.07], [4.61, 2.66, 18.07], [3.07, 0.0, 18.07], [1.54, 2.66, 18.07], [0.0, 0.0, 19.97], [4.61, 2.66, 19.97], [3.07, 0.0, 19.97], [1.54, 2.66, 19.97], [4.61, 0.89, 20.6], [3.07, 3.55, 20.6], [1.54, 0.89, 20.6], [0.0, 3.55, 20.6], [4.61, 0.89, 22.48], [3.07, 3.55, 22.48], [1.54, 0.89, 22.48], [0.0, 3.55, 22.48], [1.54, 4.44, 23.1], [3.07, 1.78, 23.1], [4.6, 4.44, 23.11], [6.15, 1.77, 23.12], [1.53, 4.43, 24.99], [3.09, 1.79, 24.98], [4.58, 4.42, 25.01], [6.15, 1.79, 25.02], [0.02, 0.01, 25.66], [4.6, 2.65, 25.64], [3.08, 10.65, 25.57], [1.56, 2.66, 25.63], [6.17, 0.13, 27.56], [4.57, 2.67, 27.6], [3.07, 0.07, 27.42], [1.56, 2.61, 27.52], [3.05, 1.73, 28.23], [4.47, 4.44, 28.13], [0.02, 1.9, 28.21], [1.54, 9.76, 6.56], [1.54, 6.21, 7.2], [0.06, 8.91, 7.45], [4.61, 6.14, 7.45], [3.02, 8.91, 7.45], [4.61, 9.78, 7.91], [0.01, 7.09, 7.9], [1.54, 9.76, 8.26], [3.06, 7.09, 7.91], [4.61, 9.77, 9.88], [0.0, 7.09, 9.88], [1.54, 9.76, 10.05], [3.07, 7.1, 9.88], [3.06, 5.34, 10.53], [1.54, 7.97, 10.53], [0.02, 5.33, 10.53], [4.61, 7.99, 10.48], [3.07, 5.32, 12.42], [1.54, 7.99, 12.42], [0.0, 5.32, 12.42], [4.61, 7.99, 12.42], [4.61, 9.76, 13.05], [0.0, 7.1, 13.05], [1.54, 9.76, 13.05], [3.07, 7.1, 13.05], [4.61, 9.76, 14.94], [0.0, 7.1, 14.94], [1.54, 9.76, 14.94], [3.07, 7.1, 14.94], [1.54, 6.21, 15.56], [0.0, 8.87, 15.56], [4.61, 6.21, 15.56], [3.07, 8.87, 15.56], [1.54, 6.21, 17.45], [0.0, 8.87, 17.45], [4.61, 6.21, 17.45], [3.07, 8.87, 17.45], [3.07, 5.32, 18.07], [1.54, 7.99, 18.07], [0.0, 5.32, 18.07], [4.61, 7.99, 18.07], [3.07, 5.32, 19.97], [1.54, 7.99, 19.97], [0.0, 5.32, 19.97], [4.61, 7.99, 19.97], [1.54, 6.21, 20.6], [0.0, 8.87, 20.6], [4.61, 6.21, 20.6], [3.07, 8.87, 20.6], [1.54, 6.21, 22.48], [0.0, 8.87, 22.48], [4.61, 6.21, 22.48], [3.07, 8.87, 22.48], [4.62, 9.76, 23.11], [0.0, 7.1, 23.1], [1.53, 9.76, 23.1], [3.08, 7.1, 23.1], [4.64, 9.76, 25.0], [0.01, 7.08, 24.99], [1.54, 9.76, 24.99], [3.07, 7.11, 24.99], [3.04, 5.35, 25.62], [1.54, 7.99, 25.59], [6.13, 5.29, 25.61], [4.64, 7.99, 25.62], [3.07, 5.39, 27.51], [1.55, 7.92, 27.48], [6.04, 5.28, 27.5], [4.68, 7.84, 27.5], [0.08, 6.98, 28.12], [1.58, 9.72, 28.1], [3.11, 7.17, 28.15], [1.71, 0.66, 49.45], [4.52, 9.54, 49.26], [0.55, 9.55, 48.53], [3.58, 0.66, 48.58], [5.84, 0.67, 47.9], [2.42, 9.54, 47.68], [3.75, 0.66, 46.5], [0.32, 9.54, 46.26], [2.53, 9.54, 45.63], [5.61, 0.67, 45.61], [1.69, 0.67, 45.01], [4.39, 9.54, 44.73], [5.76, 0.66, 43.52], [2.27, 9.54, 43.24], [4.49, 9.54, 42.67], [1.46, 0.67, 42.59], [3.68, 0.66, 42.03], [0.19, 9.54, 41.74], [1.6, 0.66, 40.53], [4.26, 9.54, 40.24], [0.34, 9.54, 39.68], [3.45, 0.67, 39.6], [5.67, 0.66, 39.04], [2.18, 9.54, 38.74], [3.59, 0.66, 37.54], [0.1, 9.54, 37.25], [2.33, 9.54, 36.69], [5.44, 0.67, 36.6], [1.51, 0.66, 36.05], [4.17, 9.54, 35.75], [5.52, 0.73, 34.56], [2.01, 9.59, 34.2], [4.15, 9.59, 33.64], [1.18, 0.72, 33.59], [3.44, 0.79, 32.96], [6.01, 9.7, 32.77], [1.32, 0.78, 31.42], [3.47, 9.48, 31.52], [0.23, 9.61, 30.84], [3.25, 0.64, 30.68], [5.21, 0.42, 30.22], [1.92, 9.66, 29.54], [1.71, 4.21, 49.45], [4.52, 2.44, 49.26], [0.55, 2.45, 48.53], [3.58, 4.21, 48.58], [5.84, 4.22, 47.9], [2.42, 2.44, 47.68], [3.75, 4.21, 46.5], [0.32, 2.44, 46.26], [2.53, 2.44, 45.63], [5.61, 4.22, 45.61], [1.69, 4.22, 45.01], [4.39, 2.44, 44.73], [5.76, 4.21, 43.52], [2.27, 2.44, 43.24], [4.49, 2.44, 42.67], [1.46, 4.22, 42.59], [3.68, 4.21, 42.03], [0.19, 2.44, 41.74], [1.6, 4.21, 40.53], [4.26, 2.44, 40.24], [0.34, 2.44, 39.68], [3.45, 4.22, 39.6], [5.67, 4.21, 39.04], [2.18, 2.44, 38.74], [3.59, 4.21, 37.54], [0.1, 2.44, 37.25], [2.33, 2.44, 36.69], [5.44, 4.22, 36.6], [1.51, 4.21, 36.05], [4.17, 2.44, 35.75], [5.58, 4.22, 34.51], [2.07, 2.48, 34.24], [4.28, 2.49, 33.75], [1.26, 4.15, 33.36], [3.53, 4.25, 32.9], [6.06, 2.41, 32.76], [1.69, 3.49, 31.38], [4.09, 2.46, 31.01], [6.15, 2.4, 30.65], [3.46, 4.39, 30.69], [5.62, 4.36, 30.52], [1.51, 4.42, 27.89], [1.71, 7.76, 49.45], [4.52, 5.99, 49.26], [0.55, 6.0, 48.53], [3.58, 7.76, 48.58], [5.84, 7.77, 47.9], [2.42, 5.99, 47.68], [3.75, 7.76, 46.5], [0.32, 5.99, 46.26], [2.53, 5.99, 45.63], [5.61, 7.77, 45.61], [1.69, 7.77, 45.01], [4.39, 5.99, 44.73], [5.76, 7.76, 43.52], [2.27, 5.99, 43.24], [4.49, 5.99, 42.67], [1.46, 7.77, 42.59], [3.68, 7.76, 42.03], [0.19, 5.99, 41.74], [1.6, 7.76, 40.53], [4.26, 5.99, 40.24], [0.34, 5.99, 39.68], [3.45, 7.77, 39.6], [5.67, 7.76, 39.04], [2.18, 5.99, 38.74], [3.59, 7.76, 37.54], [0.1, 5.99, 37.25], [2.33, 5.99, 36.69], [5.44, 7.77, 36.6], [1.51, 7.76, 36.05], [4.17, 5.99, 35.75], [5.63, 7.7, 34.53], [2.11, 5.86, 34.24], [4.4, 6.0, 33.71], [1.33, 7.64, 33.66], [3.43, 7.73, 33.32], [0.16, 5.94, 32.69], [1.32, 7.89, 31.53], [4.17, 6.2, 31.36], [0.08, 6.31, 30.59], [3.15, 7.69, 30.46], [5.19, 8.13, 30.24], [2.01, 5.83, 30.25]], "largest_force_eV_per_A": 0.043}, "notes_on_the_results": {"warnings": ["The slab of SiC carries a field, by which its levels are put 0.47 eV higher at the interface than in its middle. The values are less sure for that.", "Alone, the slab of SiC has states deep in its gap, as a face that isn't fully reconstructed does. Its bare levels, the dipole and the work may therefore be far from a real surface's, and so may the line-up where the crystals hardly bond.", "The joined cell has rearranged, moving an atom of O in HfO₂ by 2.8 Å, and another search could end elsewhere.", "The crystals have begun to react or mix, and the values include that. These atoms have lost at least half of their shortest bonds to their own crystal, and are bonded to the other: 1 O of HfO₂ (from Hf to Si)."]}, "run_times": ["structure search with the learned potential PET-MAD and D3 (270 atoms): 1,543 s on 16 vCPUs (AMD EPYC).", "r²SCAN+rVV10 potentials and edges of a bulk crystal in our DFT code, 2 runs (6 to 12 atoms): 4 to 10 s each on 16 vCPUs (AMD EPYC).", "HSE06 band edges of a bulk crystal in our DFT code, 2 runs (6 to 12 atoms): 7 to 13 s each on 16 vCPUs (AMD EPYC, Intel Xeon).", "r²SCAN+rVV10 relaxation of a slab in our DFT code, 7 runs (126 to 270 atoms): 160 to 2,339 s each on 16 vCPUs (AMD EPYC, Intel Xeon).", "r²SCAN+rVV10 single point of a slab in our DFT code, 7 runs (126 to 270 atoms): 53 to 469 s each on 16 vCPUs (AMD EPYC, Intel Xeon)."]}